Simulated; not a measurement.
{"formula": "Fr2LiYBr6", "space_group": "Fm-3m", "property": "orbital make-up of the electronic states", "method": {"name": "r²SCAN+rVV10, with Löwdin's projections of the states", "program": "our DFT code", "known_error": "In our tests on 61 crystals, our DFT code and VASP agreed within 0.05 eV on a centre and 1 point on a share nine times in ten, but another choice of orbitals often changes a share by 10 to 60% of itself, and typically moves a centre by 0.1 eV, or by 0.3 for an early metal's d and 0.7 for a metal's p."}, "notes": ["Our DFT code projects the states on free atoms' orbitals, made orthogonal by Löwdin's method, and our own script averages over energy, so counts and shares are approximate.", "A shell's centre is the mean energy of the middle 80% of its filled states, over all its element's atoms, and its marks are the means around their 10% and 90% points. Its count includes its share of the bonds, so a formally empty shell has one too.", "Energies are from the valence-band top, and states are counted down to −17 eV. A shell may have gaps between its marks, so its centre is a mean and needn't be a level. Weight in a distant band can pull a mark far out, and the centre too.", "The shares of the highest filled and the lowest empty state are means over any states that are degenerate with them. Those within 0.3 eV can differ, since a flatter band nearby can outweigh that state.", "The rest of the states lies in shells that aren't named, such as most elements' outer s, or in no orbital, as between the atoms. Most metals' empty p shells aren't projected on, so their neighbours' counts and shares take in part of that weight.", "The d shell of Y is wide enough to take in part of the neighbours' states, so its weight in the filled states can be too high.", "These states are calculated without spin–orbit coupling, which would split Br 4p.", "The remaining notes are on the crystal's structure and ground state.", "Nearly all the compounds of Fr from which the hull is built are copies of like elements' compounds, so a missing competing phase is likelier than usual.", "The gap of a halide in r²SCAN+rVV10 is typically 25 to 35% too narrow, by our tests.", "With spin–orbit coupling a gap in r²SCAN+rVV10 is usually too narrow, so it needn't be nearer the real one than the gap without."], "structure": {"cell": {"a": 11.024}, "sites": [["Fr", "8c", 0.25, 0.25, 0.25], ["Li", "4a", 0, 0, 0], ["Y", "4b", 0.5, 0.5, 0.5], ["Br", "24e", 0.248, 0, 0]], "relaxed_in": "r²SCAN+rVV10", "starting_structure": "a guess, made by putting other elements into another crystal's structure, with its cell estimated from like compounds, by learned potentials and a fit to DFT's volumes"}, "values": {"filled_shells": {"Y 4d": {"electrons_per_atom": 1.7, "centre_eV": null, "lower_mark_eV": null, "upper_mark_eV": -1.1}, "Br 4p": {"electrons_per_atom": 5.6, "centre_eV": -1.17, "lower_mark_eV": -2.4, "upper_mark_eV": -0.3}}, "shares_within_0.3_eV_of_the_valence_band_top_percent": {"Br 4p": 99, "the rest": 1}, "shares_within_0.3_eV_of_the_conduction_band_bottom_percent": {"Y 4d": 81, "Br 4p": 10, "the rest": 10}, "shares_of_the_highest_filled_state_percent": {"Br 4p": 100}, "shares_of_the_lowest_empty_state_percent": {"Y 4d": 78, "Br 4p": 10, "the rest": 12}}, "ground_state": {"method": "r²SCAN+rVV10", "program": "our DFT code", "energy_above_hull_meV_per_atom": 0, "magnetic_order": "none"}, "notes_on_the_results": {"notes": ["Part of Y 4d lies far down, among the s bands, which pull its lower mark down to −12.9 eV, and can pull its centre too, which comes out at −2.88 eV, so neither is given as a value."]}, "run_times": {"this_property": ["Our DFT code, r²SCAN+rVV10 single point with density of states (10 atoms, 4×4×4 k-mesh, 9×9×9 k-mesh for the density of states): 19 s on 16 vCPUs (Intel Xeon)."]}}